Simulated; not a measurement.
{"property": "local vibrational modes of a defect", "host": "4H-SiC", "formula": "SiC", "defect": "C on a site of Si paired with S on a site of C", "symbol": "C_Si–S_C", "charge": "+1", "space_group_of_the_host": "P6_3mc", "series": ["Local modes of C on a site of Si paired with another defect, in 4H-SiC", "Local modes of C_Si–S_C in 4H-SiC, by charge", "Local modes of C_Si–S_C(+1) across hosts"], "method": "Every value is calculated by DFT, and not measured, in the plane-wave PAW program VASP 6.6.1, and is in the meta-GGA r²SCAN unless it's under another method's name. The cell has 96 sites, on the lattice of r²SCAN in our DFT code, with one mean-value k-point, a cutoff of 500 eV and the PAW files C_GW_new, S_GW and Si. Its charge has a uniform background, and its forces no correction for that. Each run began with a rough one in PBEsol, from neutral atoms, whose mismatch in charge can set off a BRMIX warning there. The form and spin that it starts from were the lowest at this charge in HSE06, in a search of many sites, shapes and spins in our DFT code, on an earlier build, in which this charge is stable for some Fermi levels. That leaves out states whose carrier spreads into the host's bands. Such a search misses a lower form in about 4% of cases. r²SCAN relaxed that start, and moved the light atom (C#1) by ±0.02 Å along three axes. The other force constants began as the perfect supercell's in r²SCAN, with guessed springs for new bonds. Those that a local mode needs were then calculated, by further moves along it, until at least 95% of it lay along calculated moves. That analysis is by our own code. To compare methods, the screened hybrid HSE06 and the GGAs PBEsol and RPBE were each set to relax the defect in that cell, and to move it there along the highest of those modes, up to three (only the highest of a degenerate set), allowing for a small change in their shape. All keep that one lattice. Each method's own would change its values. There is no dispersion term, spin–orbit coupling, temperature or zero-point expansion of the lattice.", "lab_check": "For modes of heavier atoms, r²SCAN passed a check against 45 measured lines in semiconductors, with none in an oxide. It found no mode for one. Its harmonic values of the rest were 2.0% off on average and 9% at worst, and its changes between defects in one host were 8% off, with the right sign in 269 of the 270 that were over 3%. HSE06 was about 2% off, and PBEsol and RPBE 3 to 4% too low. Over both H and heavier atoms, 45 isotope shifts were 4.6% off. Most of the measured lines were read in abstracts, reviews and tables, and no mode in a gap of the host's bands was among them.", "known_error": "In 95 defects in oxides, nitrides and other crystals with wide gaps, a cell of about twice this size changed local modes by 0.5% on average and 2.6% at most, but for one that relaxed otherwise. A 2×2×2 k-mesh changed those of about 120 defects by 0.2% on average and 3% at most. Harder PAW files at 950 eV changed 115 defects' modes by 0.5% on average and 7% at most. Moving every atom changed three defects' by at most 0.2%. A mode near a band's edge can count as local in one cell and not in another, and one can be missed if it's weakly localised, above all in a gap, or if it lies mostly on a displaced neighbour. Under 1,000 cm⁻¹ HSE06's values, which come from its forces, are now and then rough. ", "definitions": "A local mode here lies outside the perfect crystal's phonon bands (over 1% above their top, or in a gap and 2.5% clear of them), and has at least 30% of its kinetic energy on the light atoms and their neighbours. The defect's other atoms may have modes of their own, which are given apart, and only where they were calculated and lie over 2% above the bands. The point group is that of the atoms within about 3 Å of the defect, to 0.05 Å. Modes that it makes degenerate are given as one, at their mean, since the cell's shape and its k-points can split them, and can lower the point group too. Wavenumbers are harmonic unless they're called anharmonic, and are for each element's commonest isotope. Whether a mode shows in infrared absorption or Raman scattering isn't calculated. A light atom's force constants and own wavenumbers are with every other atom held, along its three principal axes, and aren't lines of a spectrum. Its quartiles are those of the wavenumbers among which its kinetic energy along that axis is shared once all atoms move. Inside the host's bands these are rough, since they rest mostly on the perfect crystal's force constants, and are no sharp lines. A small v is a vacancy.", "structure_in_r²SCAN": {"shape": "One S lies on a 4-fold site of C, with 3 Si at 2.13 to 2.14 Å and 1 C at 2.44 Å. One C lies 0.59 Å from a 4-fold site of Si, with 3 C at 1.57 to 1.59 Å. Those two atoms are 2.44 Å apart.", "point_group": "Cs", "atoms_Å": {"C#1": "0.000 0.000 0.000", "C#2": "1.361 0.326 -0.721", "C#3": "-1.367 0.323 -0.721", "C#4": "-0.004 -0.461 1.521", "S#5": "-0.006 -2.303 -0.808"}, "largest_force_left_eV/Å": 0.003}, "electrons_in_r²SCAN": {"net_spin_μB": 1, "moments_in_the_atoms'_spheres_μB": {"C#1": 0.39}, "least_gap_within_one_spin_at_the_k_point_eV": 1.58, "energies_of_other_net_spins_above_it_unrelaxed_eV": {"3 μB": 3.03}}, "top_of_the_host's_phonon_bands_in_r²SCAN": "956 cm⁻¹, from the force constants of a perfect cell of 160 sites. Those lack the long-range field of the longest longitudinal optical waves, which may lie higher, or in a gap. Without that field a gap among the optical bands can also close, and a mode in it then isn't listed.", "local_modes": [{"r²SCAN_wavenumber_cm⁻¹": 697, "degeneracy": 1, "lies": "in the gap between the host's phonon bands, from 627 to 740 cm⁻¹", "motion": "It's mostly a motion of other atoms, with under a tenth of its kinetic energy on C#1.", "shares_of_its_kinetic_energy": {"C#3": 0.29, "C#2": 0.28, "C#4": 0.23}, "moves_for_a_longest_of_1": {"C#2": "-0.43 0.29 -0.82", "C#3": "-0.47 -0.28 0.84", "C#4": "0.88 -0.03 -0.01"}, "by_method_cm⁻¹": {"r²SCAN": 697, "HSE06": 702, "PBEsol": 681, "RPBE": 690}, "methods'_range_as_%_of_their_mean": 3.1}], "light_atoms_in_r²SCAN": [{"atom": "C#1", "neighbours_Å": {"C#2": 1.575, "C#3": 1.579, "C#4": 1.589}, "principal_axes": [{"axis": "-0.99 -0.06 0.13", "force_constant_eV/Å²": 27.1, "own_wavenumber_cm⁻¹": 783, "quartiles_cm⁻¹": [570, 880, 950]}, {"axis": "0.15 -0.34 0.93", "force_constant_eV/Å²": 25.8, "own_wavenumber_cm⁻¹": 765, "quartiles_cm⁻¹": [560, 860, 930]}, {"axis": "-0.01 0.94 0.34", "force_constant_eV/Å²": 9.94, "own_wavenumber_cm⁻¹": 475, "quartiles_cm⁻¹": [470, 480, 480]}]}], "bonds_by_method_Å": {"mean from C#1 to C#2, C#3 and C#4": {"r²SCAN": 1.581, "HSE06": 1.574, "PBEsol": 1.563, "RPBE": 1.572}}, "host_crystal": {"primitive_cell_Å": ["3.0779 0.0000 0.0000", "-1.5390 2.6655 0.0000", "0.0000 0.0000 10.0772"], "supercell_matrices": {"96 sites": [[4, 2, 0], [-2, 2, 0], [1, 2, 1]]}}, "run_times": ["r²SCAN relaxation, force constants and local modes, in VASP, in the small cell (96 atoms): 8,253 s on 16 vCPUs (AMD EPYC).", "HSE06 relaxation and displacements, in VASP, in the small cell (96 atoms): 1,203 s on 32 vCPUs (Intel Xeon).", "PBEsol relaxation and displacements, in VASP, in the small cell (96 atoms): 276 s on 16 vCPUs (Intel Xeon).", "RPBE relaxation and displacements, in VASP, in the small cell (96 atoms): 355 s on 16 vCPUs (Intel Xeon).", "r²SCAN single point at another spin, in VASP, in the small cell (96 atoms): 115 s on 16 vCPUs (Intel Xeon)."]}